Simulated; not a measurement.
{"series": "Single impacts of H on Si(100)-(2×1), with one H on each dimer atom, along the normal, aimed at point 1 of an evenly scattered sequence", "what_changes": "the impact's energy", "about": "These values are gathered from the members' own records, and the series may have further members that aren't given here. A pair of members is compared in the methods that have both. The methods disagree on it if two put it in opposite orders, each by more than any stated margin, and it's otherwise too close to tell if one is within that margin. Signs are counted likewise. A percentage is null where the mean size is within the margin. Agreement between methods doesn't show that they're right.", "quantities": [{"quantity": "the share of its energy that the projectile takes away, in %", "methods_and_checks": ["Each value is from one trajectory of a neutral atom into a slab at rest, by Born–Oppenheimer dynamics in VASP in the functional that is named. It hasn't been checked against measurements. The periodic cells are small, which can change what leaves and the damage. Such cells were tested against much larger ones with Ar, on a learned potential. Where either cell lost an atom off its top, both lost as many in about 70%. The counts of broken bonds differed by 28% of their mean. Bonds are judged by distance."], "members": [{"member": "5 eV", "note": "In r²SCAN: The H is reflected, and keeps 4.09 eV (81.7% of its energy). Nothing else leaves within 96 fs. No bond is left broken or new.", "r²SCAN": 81.7}, {"member": "25 eV", "note": "In r²SCAN: The H is reflected, and keeps 20.14 eV (80.6% of its energy). Nothing else leaves within 109 fs. No bond is left broken or new. Its own record lists a doubt.", "r²SCAN": 80.6}]}, {"quantity": "the projectile's greatest depth beneath the host's highest atom, in Å", "methods_and_checks": ["Each value is from one trajectory of a neutral atom into a slab at rest, by Born–Oppenheimer dynamics in VASP in the functional that is named. It hasn't been checked against measurements."], "members": [{"member": "5 eV", "r²SCAN": 1.47}, {"member": "25 eV", "note": "Its own record lists a doubt.", "r²SCAN": 1.8}]}, {"quantity": "the greatest kinetic energy of any of the slab's atoms, in eV", "methods_and_checks": ["Each value is from one trajectory of a neutral atom into a slab at rest, by Born–Oppenheimer dynamics in VASP in the functional that is named. It hasn't been checked against measurements."], "members": [{"member": "5 eV", "r²SCAN": 0.69}, {"member": "25 eV", "note": "Its own record lists a doubt.", "r²SCAN": 3.13}]}, {"quantity": "the potential energy at the step with the greatest force on the projectile, in eV", "methods_and_checks": ["Single points in VASP on structures from one r²SCAN trajectory for each member, counted from the slab at rest and the projectile far away. All the methods share those structures, and what an impact leaves is partly chance, so their agreement doesn't make a jump between members a trend. No such energy has been checked against a measurement."], "members": [{"member": "5 eV", "r²SCAN": 4.58, "r²SCAN+rVV10": 4.55, "PBEsol": 4.41, "RPBE": 4.75}, {"member": "25 eV", "note": "Its own record lists a doubt.", "r²SCAN": 22.72, "r²SCAN+rVV10": 22.7, "PBEsol": 22.57, "RPBE": 22.93}], "agreement": {"margin": 0.2, "all methods": {"on_each_member's_sign": {"agree": 2, "disagree": 0}, "on_each_pair's_order": {"agree": 1, "disagree": 0}}, "r²SCAN+rVV10 against r²SCAN": {"on_each_member's_sign": {"agree": 2, "disagree": 0}, "on_each_pair's_order": {"agree": 1, "disagree": 0}, "mean_difference": -0.025, "mean_absolute_difference_as_percent_of_the_mean_size": 0.2, "mean_absolute_difference_in_changes_between_members_as_percent_of_their_mean_size": 0.1}, "PBEsol against r²SCAN": {"on_each_member's_sign": {"agree": 2, "disagree": 0}, "on_each_pair's_order": {"agree": 1, "disagree": 0}, "mean_difference": -0.16, "mean_absolute_difference_as_percent_of_the_mean_size": 1.2, "mean_absolute_difference_in_changes_between_members_as_percent_of_their_mean_size": 0.1}, "RPBE against r²SCAN": {"on_each_member's_sign": {"agree": 2, "disagree": 0}, "on_each_pair's_order": {"agree": 1, "disagree": 0}, "mean_difference": 0.19, "mean_absolute_difference_as_percent_of_the_mean_size": 1.4, "mean_absolute_difference_in_changes_between_members_as_percent_of_their_mean_size": 0.2}}}]}